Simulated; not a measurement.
{"reaction": "AlH(CH3)2 + GeH2 → Al(GeH3)(CH3)2", "what": "Insertion in the gas: GeH2 inserts into the Al–H bond.", "about": "One reaction of two uncharged molecules in the gas. The first is a precursor for atomic layer or chemical vapour deposition, a fragment of one or the product of its earlier exchanges, and the other a co-reactant, etchant, by-product or radical that it may meet. Such reactions run where doses overlap, and are only analogues of those on a surface. The reaction was listed by rule, so the same pair may react faster in another way, and its molecules may never have been made. Each is taken as a monomer, though some, such as BH3 and many of Al's, dimerise. Formulas show which atoms are joined, and no multiple bonds.", "method": {"program": "PySCF 2.15.1, in Gaussian basis sets with density fitting. Elements beyond Kr have scalar-relativistic core potentials, and lighter ones no relativity.", "search": "The learned potential OrbMol-v2 searched each molecule's shapes, conformers and spins. It sought the path from random guesses with the bonds half made, and by drawing the free molecules together, and followed each saddle down on both sides. Isomers of one complex are taken to interconvert freely.", "structures": "The lowest few forms of each molecule and the lowest path's saddles were relaxed in ωB97X-D3(BJ), in def2-TZVP with def2-SVP on C and H. So were that path's intermediates, and the reactants' complex and the deepest one where the potential binds them by over 34 kJ/mol, in one whole spin. That functional also gave the harmonic vibrations (by finite differences), the dipoles, the Mayer bond orders and the Hirshfeld charges, whose free atoms are spherical, spin-restricted Hartree–Fock ones.", "energies": "Single points on those structures in def2-TZVPD, with no counterpoise correction. ωB97M-V is the main method, and each molecule has the spin that is lowest in it. Open shells are unrestricted, and so is a singlet saddle, pair's complex or molecule with a partly filled d shell, where ωB97X-D3(BJ) finds that lower. Those states were tested for stability only in that functional, from which the others start. The d⁰ molecules of Cr, Ru and Os were tested too, unless a doubt says otherwise, but are taken as open shells only where all four functionals prefer that by 8 kJ/mol or more, since exact exchange favours it. Other singlet molecules are restricted and untested. r²SCAN has no exact exchange, and usually puts barriers too low. Spin–orbit coupling is left out, but for the levels of free O, OH and halogen atoms, which are from separate first-order PBE0 runs in our DFT code.", "CCSD(T)": "On restricted Hartree–Fock orbitals with a frozen core, in def2-TZVPP, plus MP2's change on going to def2-QZVPP. It isn't extrapolated to a complete basis. Transition metals' outer s and p shells, and the d shells of Ga to Br and In to I, are correlated in these valence bases with no counterpoise correction, which overbinds their saddles and complexes (by up to 26 kJ/mol, or 39%, in a few tests in MP2).", "thermal_terms": "Ideal gases at 1 bar, of rigid rotors with unscaled harmonic vibrations, each in one conformer. The entropy of modes under about 100 cm⁻¹ is damped by Grimme's formula. All the methods share these terms.", "rates": "Transition-state theory from the free reactants over each saddle, with Eckart's tunnelling. That is in series with their meeting, as hard spheres 5 Å across, and with the products' parting, by detailed balance with such a meeting (or for a single product, with its falling apart at kT/h). They're forward rates, in the limit of high pressure, with any complex in a steady state. An error of 10 kJ/mol changes one eightfold at 300 °C. The shared entropies' error can be tenfold too, and isn't in the spread."}, "known_errors": ["Against measurements on small molecules, ωB97M-V missed three of our five marks. Its reaction enthalpies are off by 7 kJ/mol on average (8%) in 27 cases with no transition metal, which passed, and by 20 (24%) in 14 with one, which missed. Its 16 rates of abstraction are off threefold on average, which passed. Its 12 other rates are off twentyfold, and their changes between like cases by 106%, which missed. The worst are its only two of transition metals: Ti(NMe2)4 with NH3 is ten million times too slow, for no known reason, and Fe(CO)4 with H2, which changes spin, 20,000 times too fast. Its 20 activation energies are off by 7 kJ/mol (42%), which missed. In that order CCSD(T), which lacks that Ti case, is off by 6%, 16%, elevenfold, eightfold and 21%. Four more cases have no calculated rate. Nearly all the rates are of silanes and germanes, and none is of Mo, W, Ru, Rh or Ir, nor of an exchange between centres, a silylation, an addition to an oxo or a transfer of O.", "In 47 random cases with a rate, most of them small, a separate search from other random starts gave one over ten times higher in 1 (2%), by 300,000 times, and over ten times lower in 2.", "DFT refines only the potential's lowest saddle for a stage, unless that fails. "], "molecules": {"AlH(CH3)2": {"spin": "singlet", "reacting_bonds": ["Al–H 1.59 Å, order 0.94"], "charges_e": ["Al +0.55"], "dipole_D": 0.75, "symmetry_number": 2}, "GeH2": {"spin": "singlet", "dipole_D": 0.05, "symmetry_number": 2}, "Al(GeH3)(CH3)2": {"spin": "singlet", "reacting_bonds": ["Al–Ge 2.47 Å, order 0.91", "Ge–H 1.55 Å, order 0.95"], "charges_e": ["Al +0.51", "Ge +0.06"], "dipole_D": 1.67, "symmetry_number": 2}}, "the_parted_bond_in_the_product": "Al–H 3.36 Å, order 0.00", "reaction_enthalpy_at_298_K_kJ_mol": {"ωB97M-V": -177.4, "PW6B95-D3(BJ)": -183.7, "PBE0-D3(BJ)": -201.9, "r²SCAN-D4": -205.5, "CCSD(T)": -191.3, "range": "28.1 kJ/mol, 15% of their mean size", "signs": "agree"}, "of_which_zero_point_kJ_mol": 15.1, "reaction_entropy_at_298_K_J_mol_K": -142.8, "ωB97M-V_reaction_free_energy_at_1_bar_kJ_mol": {"100 °C": -123.6, "200 °C": -108.7, "300 °C": -93.9, "400 °C": -79.1}, "paths": [{"whole_spin": "singlet", "tries": 64, "path": "The lowest found. A lower one may exist.", "stages": [{"no_barrier": "On the potential the free reactants can fall together into the product with no barrier. ωB97X-D3(BJ) single points at 22 places on that approach, from +2 to -218 kJ/mol over those molecules in their lowest spins, show none over 4 kJ/mol, though one between two of them wouldn't show, and that functional and basis tend to bind more than ωB97M-V does."}], "lowest_complexes_found": [{"what": "the reactants' complex", "enthalpy_over_the_free_reactants_at_298_K_kJ_mol": {"ωB97M-V": -115.7, "PW6B95-D3(BJ)": -127.9, "PBE0-D3(BJ)": -133.7, "r²SCAN-D4": -139.4, "range": "23.7 kJ/mol, 18% of their mean size", "signs": "agree"}, "entropy_at_298_K_J_mol_K": -170.2, "parting": ["Al–H 1.58 Å, order 0.96"], "forming": ["Al–Ge 2.62 Å, order 0.40", "Ge–H 3.57 Å, order 0.00"], "other_bonds_between_the_two": ["Al–H 1.76 Å, order 0.42", "C–Ge 2.17 Å, order 0.66"], "charge_on_the_first_reactants_atoms_e": 0.05}]}], "rates": {"no_saddle": "The methods enter only by the reaction's free energy, so their agreement says nothing of the rate's error.", "°C": [100, 200, 300, 400], "log10_rate_constant_cm3_per_molecule_and_s": {"hard spheres": [-9.4, -9.4, -9.3, -9.3]}, "ωB97M-V_log10_chance_per_collision": [0.0, 0.0, 0.0, 0.0], "ωB97M-V_limited_at_300_°C_by": "the reactants' meeting, so this is only a ceiling, and the need to line up can make the real rate far lower"}, "doubts": ["A single product has to lose its energy in collisions, so at a reactor's low pressure the rate can be far lower, or the product may fall apart in another way."], "run_times": ["search over shapes, conformers and spins, with the learned potential OrbMol-v2, 3 runs (3 to 13 atoms): 9 to 24 s each on 4 vCPUs (AMD EPYC, Intel Xeon).", "ωB97X-D3(BJ) relaxations and vibrations, and single points in four functionals, in PySCF, 2 runs (3 to 10 atoms): 19 to 106 s each on 4 vCPUs (AMD EPYC).", "ωB97X-D3(BJ) relaxations and vibrations, and single points in four functionals, in PySCF (13 atoms): 221 s on 8 vCPUs (AMD EPYC).", "search for a reaction's path, with the learned potential OrbMol-v2 (13 atoms): 209 s on 16 vCPUs (AMD EPYC).", "ωB97X-D3(BJ) single points along a path, in PySCF (13 atoms): 212 s on 8 vCPUs (AMD EPYC).", "ωB97X-D3(BJ) relaxation of a complex, its vibrations, and single points in four functionals, in PySCF (13 atoms): 307 s on 8 vCPUs (AMD EPYC).", "CCSD(T) in a triple-zeta basis, and MP2 in that and a quadruple-zeta one, in PySCF, 2 runs (3 to 10 atoms): 7 to 158 s each on 4 vCPUs (AMD EPYC).", "CCSD(T) in a triple-zeta basis, and MP2 in that and a quadruple-zeta one, in PySCF (13 atoms): 590 s on 8 vCPUs (AMD EPYC)."]}